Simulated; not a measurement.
{"material": "amorphous Si₆₄Al₃₁Sc₅ oxide", "family": "silicate, aluminate and oxynitride glasses", "design": {"Al": 31, "Mg": 0, "Sr": 0, "La": 0, "Y": 0, "Sc": 5, "Ta": 0, "Ti": 0, "nitrogen": 0}, "nominal_atomic_percent": {"Si": 22.7, "Al": 10.99, "Sc": 1.77, "O": 64.54}, "method": "One small cell of this glass, which a learned potential quenched from the melt. r²SCAN in the DFT code relaxed the atoms without spin, in a cell whose volume the potential had set, and HSE06 was run on the result. A gap lies between a cell's highest filled and lowest empty levels at Γ, so tail and defect states count. The formation energy is from the elements' crystals and O₂ and N₂ molecules, with no correction. The quench is many orders of magnitude faster than any real melt's, and the glass has no hydrogen or pores, so a deposited film may be denser or lighter. This composition may crystallise or unmix when it is really melted.", "check_against_measurements": "None of these values has been checked against measurements.", "atoms_in_the_cell": {"Al": 8, "O": 51, "Sc": 2, "Si": 18}, "shows_crystalline_order": false, "formation_energy_ev_per_atom": -3.017, "r2scan_gap_ev": 4.29, "hse06_gap_ev": 5.773, "relaxation": {"converged": true, "steps": 13, "energy_change_ev": -0.197, "largest_force_left_ev_per_angstrom": 0.034}, "structure_from_the_learned_potential": {"cubic_cell_side_angstrom": 10.371, "positions_angstrom": {"Al": [[8.339, 2.296, 4.036], [8.09, 5.075, 6.72], [2.465, 0.208, 4.212], [9.756, 10.043, 7.694], [8.214, 9.931, 4.76], [8.193, 6.635, 3.736], [0.045, 8.498, 4.787], [6.034, 4.308, 2.8]], "O": [[4.653, 4.894, 3.655], [5.177, 5.279, 7.835], [0.105, 10.364, 1.378], [5.431, 3.343, 1.516], [1.44, 4.508, 4.471], [0.843, 7.047, 5.205], [2.436, 8.867, 1.423], [2.359, 2.083, 7.871], [9.702, 5.731, 3.592], [9.723, 5.101, 6.201], [3.758, 9.667, 3.45], [5.271, 1.313, 10.047], [7.784, 1.27, 5.392], [7.341, 3.604, 3.623], [3.173, 6.948, 8.33], [1.069, 10.178, 8.076], [7.537, 7.924, 0.453], [0.537, 6.789, 8.82], [3.562, 6.068, 5.809], [5.049, 8.026, 1.626], [8.831, 8.308, 3.905], [8.742, 1.097, 7.812], [6.114, 1.273, 7.501], [6.968, 6.191, 2.397], [10.013, 2.635, 4.183], [5.375, 7.618, 6.959], [2.501, 0.179, 5.923], [5.864, 6.092, 10.324], [0.11, 7.689, 1.532], [3.082, 6.995, 3.154], [8.905, 8.898, 8.895], [7.582, 3.419, 6.834], [2.04, 4.638, 8.378], [6.26, 9.528, 9.119], [7.756, 5.694, 8.441], [9.28, 2.338, 1.214], [1.037, 9.404, 3.584], [5.293, 7.347, 4.356], [6.849, 9.136, 5.442], [2.182, 5.973, 0.326], [9.639, 9.596, 5.931], [3.584, 3.247, 9.965], [2.113, 1.854, 3.713], [7.411, 6.421, 5.487], [0.937, 2.883, 9.977], [9.865, 4.997, 0.573], [6.253, 3.654, 9.485], [8.46, 0.661, 3.112], [7.992, 0.129, 0.533], [3.854, 10.363, 8.197], [1.004, 3.698, 2.127]], "Sc": [[1.05, 5.917, 1.891], [9.303, 6.746, 9.787]], "Si": [[6.252, 7.692, 5.619], [4.086, 6.24, 4.274], [1.087, 3.072, 3.699], [5.338, 0.443, 8.669], [3.663, 8.434, 2.437], [1.98, 6.117, 9.091], [7.657, 9.312, 9.871], [0.893, 9.062, 1.919], [0.263, 5.559, 4.98], [5.115, 2.887, 0.028], [4.242, 6.475, 7.241], [7.569, 1.809, 6.965], [2.426, 0.472, 7.502], [2.252, 3.185, 9.037], [6.274, 5.186, 9.025], [6.281, 7.085, 1.156], [9.052, 0.758, 1.56], [0.017, 3.456, 0.798]]}}, "structure_relaxed_by_dft": {"cubic_cell_side_angstrom": 10.371, "positions_angstrom": {"Al": [[8.348, 2.264, 4.001], [8.133, 5.091, 6.771], [2.472, 0.242, 4.175], [9.79, 10.088, 7.71], [8.249, 9.914, 4.798], [8.255, 6.723, 3.754], [0.124, 8.54, 4.828], [5.709, 3.819, 2.927]], "O": [[4.577, 4.862, 3.637], [5.12, 5.266, 7.987], [0.076, 10.314, 1.329], [5.165, 2.989, 1.572], [1.449, 4.533, 4.459], [0.886, 7.062, 5.242], [2.427, 8.829, 1.419], [2.354, 2.087, 7.816], [9.714, 5.749, 3.641], [9.774, 5.117, 6.259], [3.775, 9.695, 3.436], [5.191, 1.266, 9.926], [7.829, 1.256, 5.379], [7.198, 3.44, 3.584], [3.119, 6.962, 8.311], [1.098, 10.188, 8.117], [7.512, 8.02, 0.364], [0.502, 6.807, 8.867], [3.623, 6.016, 5.836], [5.041, 8.068, 1.618], [8.915, 8.369, 3.952], [8.712, 1.103, 7.825], [6.09, 1.345, 7.412], [7.127, 6.512, 2.43], [9.996, 2.695, 4.15], [5.396, 7.568, 6.996], [2.402, 0.164, 5.879], [5.916, 6.074, 0.081], [0.117, 7.651, 1.51], [3.107, 7.011, 3.182], [8.96, 8.931, 8.901], [7.611, 3.437, 6.793], [1.969, 4.654, 8.358], [6.319, 9.583, 8.955], [7.733, 5.663, 8.493], [9.311, 2.347, 1.223], [1.066, 9.414, 3.555], [5.309, 7.323, 4.391], [6.876, 9.117, 5.48], [2.198, 5.961, 0.32], [9.695, 9.641, 5.953], [3.553, 3.276, 9.887], [2.126, 1.891, 3.694], [7.458, 6.436, 5.515], [0.926, 2.869, 9.951], [9.898, 5.006, 0.576], [6.229, 3.648, 9.64], [8.479, 0.66, 3.074], [7.975, 0.214, 0.461], [3.87, 10.336, 8.05], [1.03, 3.718, 2.106]], "Sc": [[1.132, 5.898, 1.91], [9.341, 6.791, 9.913]], "Si": [[6.276, 7.673, 5.65], [4.105, 6.234, 4.293], [1.086, 3.103, 3.684], [5.331, 0.45, 8.534], [3.67, 8.45, 2.437], [1.953, 6.116, 9.089], [7.671, 9.384, 9.79], [0.885, 9.039, 1.905], [0.277, 5.58, 5.01], [5.022, 2.801, 10.368], [4.247, 6.449, 7.286], [7.579, 1.831, 6.938], [2.413, 0.474, 7.459], [2.216, 3.184, 8.983], [6.268, 5.174, 9.132], [6.335, 7.179, 1.194], [9.053, 0.762, 1.526], [0.043, 3.46, 0.784]]}}, "run_times": ["a learned potential's quench at 7 K/ps in LAMMPS, 4 melts to a run, 4 runs (398 to 403 atoms): 2,822 to 2,978 s each on 4 vCPUs (AMD EPYC).", "a learned potential's quench of 6 small cells in LAMMPS (79 atoms): 328 s on 4 vCPUs (AMD EPYC).", "r²SCAN relaxation, 6 runs (79 atoms): 25 to 68 s each on 16 vCPUs (Intel Xeon).", "r²SCAN single point, 6 runs (79 atoms): 7 to 12 s each on 16 vCPUs (Intel Xeon).", "HSE06 single point, 6 runs (79 atoms): 14 to 28 s each on 16 vCPUs (Intel Xeon)."]}